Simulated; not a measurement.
{"formula": "Sc7BBr12", "space_group": "R-3", "property": "band gap", "method": {"name": "HSE06, without phonons or spin–orbit coupling", "program": "dft", "known_error": "We have no test on such magnets, and in our tests on 44 magnetic insulators of 3d metals HSE06 missed the measured gap by 0.7 eV on average."}, "notes": ["Whether the gap is direct is judged in the zone of the magnetic cell, which is twice as large as the crystal's primitive cell and folds its bands.", "The remaining notes are on the crystal's structure and ground state.", "r²SCAN+rVV10 can choose the wrong magnetic order, or give one to a crystal that really has none."], "values": {"band_gap_eV": 0.78, "gap_type": "indirect", "least_direct_gap_eV": 0.85, "sizes_of_the_largest_moments_within_atomic_spheres_μB": {"Sc": 0.53, "B": 0.13}}, "structure": {"cell": {"a": 13.68, "c": 9.289}, "sites": [["Sc", "3a", 0, 0, 0], ["Sc", "18f", 0.044, 0.1572, 0.3558], ["B", "3b", 0, 0, 0.5], ["Br", "18f", 0.0229, 0.5867, 0.1628], ["Br", "18f", 0.052, 0.1824, 0.8352]], "relaxed_in": "r²SCAN+rVV10", "starting_structure": "a guess, made by putting other elements into another crystal's structure, and relaxing or resizing it with learned potentials"}, "ground_state": {"method": "r²SCAN+rVV10", "program": "dft", "energy_above_hull_meV_per_atom": 0, "band_gap_eV": 0.11, "magnetic_order": "antiferromagnetic"}, "run_times": {"this_property": ["HSE06 single point with band energies, 2 runs (40 atoms, 4 k-points, spin-polarised): 2.2 min (bands at 8 k-points) and 2.3 min (bands at 7 k-points) on 32 vCPUs (AMD EPYC)."]}}